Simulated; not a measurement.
{"formula": "RbNaAt2", "space_group": "R-3m", "property": "relaxed structure and formation energy", "method": {"name": "r²SCAN+rVV10", "program": "our DFT code", "known_error": "On compounds with a large volume per atom in our tests, it missed measured formation enthalpies by 0.06 eV per atom and volumes by 1.7% on average."}, "notes": ["A learned potential took the relaxation's first steps, and DFT finished it. No distortion of lower symmetry was looked for, except any that an order of spins or orbitals brings, so the crystal may be unstable against one.", "The values with spin–orbit coupling rest on a further run, with no atom moved. All the others leave it out. In our tests on six compounds, our DFT code and VASP differed by 0.01 eV per atom on average in the coupling's effect on the formation energy.", "The hull is built from a list of measured and predicted phases of these elements, in the same method. Most of those were relaxed by a learned potential and then loosely by DFT, which in a few left the potential's cell as it was.", "The formation energy is relative to bcc Rb, bcc Na and solid At₂ (a calculated form, as the solid has never been made).", "Our list of phases has no other structure of this formula, so none was compared.", "Nearly all the compounds of At from which the hull is built are copies of like elements' compounds, so a missing competing phase is likelier than usual.", "Spin–orbit coupling, left out unless a result names it, is strong in At. In our r²SCAN tests it raised four astatides' formation energies by 0.2 eV per At atom, lowered KAtF₄'s by as much, and narrowed the astatides' gaps by up to 0.9 eV.", "Astatine has no stable isotope, so this crystal is radioactive.", "The gap in r²SCAN+rVV10 is typically 20 to 30% too narrow, by our tests.", "With spin–orbit coupling a gap in r²SCAN+rVV10 is usually too narrow, so it needn't be nearer the real one than the gap without."], "structure": {"cell": {"a": 4.915, "c": 24.844}, "sites": [["Rb", "3a", 0, 0, 0], ["Na", "3b", 0, 0, 0.5], ["At", "6c", 0, 0, 0.2384]], "relaxed_in": "r²SCAN+rVV10", "before_relaxation": {"source": "a guess, made by putting other elements into another crystal's structure, with its cell estimated from like compounds, by learned potentials and a fit to DFT's volumes", "space_group": "R-3m", "cell": {"a": 4.979, "c": 25.498}, "sites": [["Rb", "3a", 0, 0, 0], ["Na", "3b", 0, 0, 0.5], ["At", "6c", 0, 0, 0.2335]]}}, "values": {"formation_energy_eV_per_atom": -1.372, "energy_above_hull_meV_per_atom": 15, "band_gap_eV": 3.28, "gap_is_direct": true, "least_direct_gap_eV": 3.28, "density_g_per_cm3": 5.07, "volume_Å3_per_atom": 43.31, "magnetic_order": "none", "formation_energy_with_spin_orbit_eV_per_atom": -1.259, "band_gap_with_spin_orbit_eV": 2.42, "least_direct_gap_with_spin_orbit_eV": 2.42, "dimensions_of_bonding": 3, "is_polar": false, "nearest_neighbours_Å": {"Na–At": 3.35, "Rb–At": 3.69}, "neighbours": {"Rb": "6 At at 3.69 Å [RbAt₆ octahedron, angles 83 to 97°]", "Na": "6 At at 3.35 Å [NaAt₆ octahedron, angles 86 to 94°]", "At": "3 Na at 3.35 Å and 3 Rb at 3.69 Å"}, "lowest_mixture_of_other_formulas": [{"formula": "NaAt", "space_group": "Fm-3m", "share_of_atoms": 0.5, "formation_energy_eV_per_atom": -1.26, "structure_is_by_analogy": true}, {"formula": "RbAt", "space_group": "Pm-3m", "share_of_atoms": 0.5, "formation_energy_eV_per_atom": -1.516, "structure_is_by_analogy": true}], "energy_above_that_mixture_meV_per_atom": 15}, "notes_on_the_results": {"notes": ["The relaxed crystal is itself among the listed phases, one built by analogy with a form of RbNaI₂.", "No moments survive from a start with parallel spins.", "The band gap is direct, at Γ."]}, "run_times": {"relaxation_and_ground_state": ["The learned potential PET-MAD, first guess at the structure, which DFT may not use (4 atoms): 11 s on 4 vCPUs (AMD EPYC).", "Our DFT code, r²SCAN+rVV10 single point, 2 runs (4 atoms): 11 s (32 k-points) and 25 s (50 k-points, spin-polarised) on 4 vCPUs (Intel Xeon).", "Our DFT code, r²SCAN+rVV10 relaxation, 3 runs (4 atoms): from 20 s (64 k-points, 2 steps) to 4.1 min (50 k-points, 29 steps) on 4 vCPUs (Intel Xeon), summing to 4.9 min.", "Our DFT code, r²SCAN+rVV10 single point with band energies, 2 runs (4 atoms, 64 k-points): 10 s (bands at 3 k-points) and 16 s (bands at 56 k-points) on 4 vCPUs (Intel Xeon).", "Our DFT code, r²SCAN+rVV10+SOC single point with band energies (4 atoms, 32 k-points, bands at 6 k-points): 36 s on 4 vCPUs (Intel Xeon).", "Our DFT code, r²SCAN+rVV10+SOC single point with band energies (4 atoms, 32 k-points, with a search for the band edges over many further k-points): 33 s on 16 vCPUs (Intel Xeon).", "Together these used 36 vCPU-minutes."]}}